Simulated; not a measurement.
{"formula": "SrCaAt4", "space_group": "P2/m", "property": "orbital make-up of the electronic states", "method": {"name": "r²SCAN+rVV10, with Löwdin's projections of the states", "program": "our DFT code", "known_error": "In our tests on 61 crystals, our DFT code and VASP agreed within 0.05 eV on a centre and 1 point on a share nine times in ten, but another choice of orbitals often changes a share by 10 to 60% of itself, and typically moves a centre by 0.1 eV, or by 0.3 for an early metal's d and 0.7 for a metal's p."}, "notes": ["Our DFT code projects the states on free atoms' orbitals, made orthogonal by Löwdin's method, and our own script averages over energy, so counts and shares are approximate.", "A shell's centre is the mean energy of the middle 80% of its filled states, over all its element's atoms, and its marks are the means around their 10% and 90% points. Its count includes its share of the bonds, so a formally empty shell has one too.", "Energies are from the valence-band top, and states are counted down to −17 eV. A shell may have gaps between its marks, so its centre is a mean and needn't be a level. Weight in a distant band can pull a mark far out, and the centre too.", "The shares of the highest filled and the lowest empty state are means over any states that are degenerate with them. Those within 0.3 eV can differ, since a flatter band nearby can outweigh that state.", "The rest of the states lies in shells that aren't named, such as most elements' outer s, or in no orbital, as between the atoms. At the lowest empty state it is so large that the named shells are a poor description. Most metals' empty p shells aren't projected on, so their neighbours' counts and shares take in part of that weight.", "The empty d shells of Sr and Ca are projected on for the shares, and not for the counts.", "The d shells of Sr and Ca are wide enough to take in part of the neighbours' states, so their weight in the filled states can be too high.", "These states are calculated without spin–orbit coupling, which would split At 6p.", "The remaining notes are on the crystal's structure and ground state.", "Nearly all the compounds of At from which the hull is built are copies of like elements' compounds, so a missing competing phase is likelier than usual.", "Spin–orbit coupling, left out unless a result names it, is strong in At. In our r²SCAN tests it raised four astatides' formation energies by 0.2 eV per At atom, lowered KAtF₄'s by as much, and narrowed the astatides' gaps by up to 0.9 eV.", "The gap in r²SCAN+rVV10 is typically 20 to 30% too narrow, by our tests.", "With spin–orbit coupling a gap in r²SCAN+rVV10 is usually too narrow, so it needn't be nearer the real one than the gap without."], "values": {"filled_shells": {"At 6p": {"electrons_per_atom": 5.7, "centre_eV": -1.31, "lower_mark_eV": -2.3, "upper_mark_eV": -0.6}}, "shares_within_0.3_eV_of_the_valence_band_top_percent": {"At 6p": 97, "Sr 4d": 1, "Ca 3d": 1, "the rest": 1}, "shares_within_0.3_eV_of_the_conduction_band_bottom_percent": {"Ca 3d": 40, "Sr 4d": 35, "At 6p": 5, "the rest": 20}, "shares_of_the_highest_filled_state_percent": {"At 6p": 99, "the rest": 1}, "shares_of_the_lowest_empty_state_percent": {"Ca 3d": 14, "Sr 4d": 9, "At 6p": 6, "the rest": 71}}, "structure": {"cell": {"a": 7.222, "b": 4.662, "c": 8.115, "beta": 90.17}, "sites": [["Sr", "1a", 0, 0, 0], ["Ca", "1f", 0, 0.5, 0.5], ["At", "2m", 0.2585, 0, 0.3445], ["At", "2n", 0.2673, 0.5, 0.8217]], "relaxed_in": "r²SCAN+rVV10", "starting_structure": "a guess, made by putting other elements into another crystal's structure, with its cell estimated from like compounds, by learned potentials and a fit to DFT's volumes"}, "ground_state": {"method": "r²SCAN+rVV10", "program": "our DFT code", "energy_above_hull_meV_per_atom": 4, "magnetic_order": "none"}, "run_times": {"this_property": ["Our DFT code, r²SCAN+rVV10 single point with density of states, 2 runs (6 atoms, 72 k-points, 672-point k-mesh for the density of states): 36 to 41 s each on 16 vCPUs (Intel Xeon).", "Of these, the runs added for the analysis of the shells (methods run: r²SCAN+rVV10) used 9.6 vCPU-minutes.", "Of these, the runs added for the analysis of the band edges (methods run: r²SCAN+rVV10) used 11 vCPU-minutes.", "A calculation may also rest on runs that weren't added for it."]}}